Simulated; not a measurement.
{"material": "amorphous Si₇₃La₂₇ oxynitride with 38% N", "family": "silicate, aluminate and oxynitride glasses", "design": {"Al": 0, "Mg": 0, "Sr": 0, "La": 27, "Y": 0, "Sc": 0, "Ta": 0, "Ti": 0, "nitrogen": 38}, "nominal_atomic_percent": {"Si": 28.43, "La": 10.52, "O": 37.85, "N": 23.2}, "method": "One small cell of this glass, which a learned potential quenched from the melt. r²SCAN in the DFT code relaxed the atoms without spin, in a cell whose volume the potential had set, and HSE06 was run on the result. A gap lies between a cell's highest filled and lowest empty levels at Γ, so tail and defect states count. The formation energy is from the elements' crystals and O₂ and N₂ molecules, with no correction. The quench is many orders of magnitude faster than any real melt's, and the glass has no hydrogen or pores, so a deposited film may be denser or lighter. This composition may crystallise, unmix or lose nitrogen when it is really melted.", "check_against_measurements": "None of these values has been checked against measurements.", "atoms_in_the_cell": {"La": 9, "N": 19, "O": 31, "Si": 23}, "shows_crystalline_order": false, "formation_energy_ev_per_atom": -2.377, "r2scan_gap_ev": 3.008, "hse06_gap_ev": 4.143, "relaxation": {"converged": true, "steps": 10, "energy_change_ev": -0.198, "largest_force_left_ev_per_angstrom": 0.031}, "structure_from_the_learned_potential": {"cubic_cell_side_angstrom": 10.374, "positions_angstrom": {"La": [[2.457, 0.124, 6.24], [9.594, 7.873, 9.259], [6.201, 6.221, 7.902], [5.45, 8.224, 4.185], [9.006, 3.919, 7.811], [2.536, 3.744, 7.262], [4.156, 3.297, 0.561], [1.143, 0.849, 9.753], [6.45, 1.622, 5.66]], "N": [[5.146, 3.393, 4.423], [4.535, 0.665, 4.204], [1.376, 4.633, 3.283], [5.64, 6.92, 1.53], [2.692, 2.308, 5.581], [3.063, 8.248, 5.014], [9.459, 0.915, 5.101], [1.547, 3.074, 0.888], [4.731, 6.201, 5.328], [1.889, 5.738, 5.893], [3.159, 9.455, 2.41], [7.468, 1.627, 0.937], [0.549, 0.883, 7.588], [0.171, 3.561, 5.729], [3.318, 7.708, 0.003], [3.07, 2.218, 2.778], [6.964, 9.545, 1.289], [1.718, 7.444, 2.478], [3.129, 9.83, 8.631]], "O": [[9.295, 0.0, 2.503], [1.273, 7.868, 8.422], [9.253, 10.197, 10.202], [9.084, 8.652, 4.532], [4.798, 0.811, 7.062], [6.902, 9.794, 5.205], [7.1, 3.516, 9.261], [8.453, 3.346, 4.092], [1.024, 9.688, 4.073], [3.635, 7.262, 7.545], [4.804, 0.979, 1.39], [8.551, 6.054, 8.314], [5.672, 0.442, 9.474], [6.894, 4.312, 1.341], [0.704, 5.636, 0.797], [6.7, 7.94, 9.44], [9.293, 3.643, 0.328], [9.585, 5.721, 4.713], [4.68, 5.366, 9.824], [8.258, 1.686, 7.281], [7.295, 5.792, 3.438], [3.526, 2.006, 9.127], [8.881, 9.434, 7.051], [0.318, 2.202, 3.24], [3.278, 5.476, 1.569], [7.165, 7.477, 6.079], [8.047, 6.919, 1.112], [0.744, 4.109, 8.919], [1.156, 9.225, 0.459], [7.116, 4.729, 5.781], [4.939, 4.206, 7.053]], "Si": [[1.556, 3.015, 2.592], [9.79, 10.014, 3.995], [3.834, 0.627, 2.69], [4.321, 0.635, 8.58], [9.455, 0.659, 6.862], [3.213, 6.781, 5.92], [3.837, 2.322, 4.391], [2.347, 8.498, 1.196], [0.736, 4.982, 4.922], [2.188, 8.601, 3.643], [7.699, 3.229, 0.336], [4.25, 6.418, 0.58], [8.031, 8.771, 5.789], [9.847, 2.527, 4.6], [6.158, 0.538, 0.616], [7.007, 5.851, 1.854], [8.451, 0.172, 1.156], [1.716, 5.809, 2.108], [6.782, 7.98, 0.647], [5.324, 4.633, 5.514], [2.831, 8.166, 8.723], [0.486, 4.133, 0.142], [8.18, 4.928, 4.517]]}}, "structure_relaxed_by_dft": {"cubic_cell_side_angstrom": 10.374, "positions_angstrom": {"La": [[2.463, 0.127, 6.218], [9.609, 7.912, 9.203], [6.182, 6.217, 7.894], [5.477, 8.278, 4.218], [9.052, 3.955, 7.83], [2.531, 3.73, 7.266], [4.124, 3.279, 0.603], [1.181, 0.802, 9.801], [6.407, 1.656, 5.754]], "N": [[5.158, 3.396, 4.375], [4.509, 0.637, 4.195], [1.366, 4.605, 3.303], [5.615, 6.901, 1.523], [2.734, 2.297, 5.589], [3.098, 8.264, 4.989], [9.54, 0.914, 5.137], [1.542, 3.062, 0.896], [4.764, 6.228, 5.314], [1.918, 5.749, 5.868], [3.101, 9.471, 2.342], [7.462, 1.62, 0.954], [0.568, 0.93, 7.652], [0.193, 3.572, 5.749], [3.268, 7.637, 10.352], [3.067, 2.214, 2.782], [6.945, 9.539, 1.279], [1.751, 7.414, 2.485], [3.112, 9.812, 8.688]], "O": [[9.286, 10.344, 2.534], [1.272, 7.864, 8.333], [9.246, 10.227, 10.221], [9.121, 8.664, 4.602], [4.757, 0.761, 7.091], [6.949, 9.873, 5.162], [7.089, 3.495, 9.26], [8.496, 3.345, 4.089], [1.042, 9.671, 4.049], [3.649, 7.261, 7.523], [4.778, 0.969, 1.374], [8.524, 6.105, 8.331], [5.696, 0.463, 9.471], [6.932, 4.327, 1.328], [0.681, 5.624, 0.827], [6.56, 7.956, 9.436], [9.296, 3.61, 0.297], [9.597, 5.728, 4.718], [4.678, 5.321, 9.832], [8.283, 1.758, 7.247], [7.351, 5.805, 3.407], [3.512, 1.988, 9.147], [8.859, 9.5, 7.09], [0.33, 2.174, 3.246], [3.275, 5.44, 1.582], [7.138, 7.57, 6.103], [8.013, 6.944, 1.066], [0.759, 4.162, 8.945], [1.054, 9.081, 0.431], [7.12, 4.747, 5.743], [4.954, 4.182, 6.991]], "Si": [[1.552, 3.003, 2.598], [9.817, 10.015, 4.024], [3.81, 0.613, 2.681], [4.309, 0.613, 8.62], [9.482, 0.711, 6.906], [3.235, 6.794, 5.888], [3.854, 2.32, 4.374], [2.301, 8.445, 1.159], [0.744, 4.987, 4.947], [2.215, 8.599, 3.619], [7.701, 3.223, 0.324], [4.228, 6.383, 0.574], [8.031, 8.846, 5.815], [9.882, 2.525, 4.621], [6.152, 0.542, 0.622], [7.011, 5.858, 1.837], [8.437, 0.154, 1.18], [1.711, 5.776, 2.129], [6.731, 7.971, 0.626], [5.339, 4.645, 5.467], [2.816, 8.142, 8.696], [0.486, 4.131, 0.153], [8.202, 4.921, 4.497]]}}, "run_times": ["a learned potential's quench at 7 K/ps in LAMMPS, 4 melts to a run, 4 runs (398 to 403 atoms): 3,408 to 3,548 s each on 4 vCPUs (Intel Xeon).", "a learned potential's quench of 6 small cells in LAMMPS (82 atoms): 310 s on 4 vCPUs (AMD EPYC).", "r²SCAN relaxation, 6 runs (77 to 82 atoms): 46 to 89 s each on 16 vCPUs (AMD EPYC).", "r²SCAN single point, 6 runs (77 to 82 atoms): 6 to 20 s each on 16 vCPUs (AMD EPYC).", "HSE06 single point, 6 runs (77 to 82 atoms): 14 to 23 s each on 16 vCPUs (AMD EPYC, Intel Xeon)."]}